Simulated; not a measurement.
{"series": "B at the grain boundaries of Cu (fcc)", "what_changes": "the boundary", "about": "These values are gathered from the members' own records, and the series may have further members that aren't given here. A pair of members is compared in the methods that have both. The methods disagree on it if two put it in opposite orders, each by more than any stated margin, and it's otherwise too close to tell if one is within that margin. Signs are counted likewise. A percentage is null where the mean size is within the margin. Agreement between methods doesn't show that they're right.", "quantities": [{"quantity": "segregation energy, in eV: the guest's lowest form at the boundary less its lowest in the bulk, so negative where it's bound", "methods_and_checks": ["r²SCAN relaxations, from a learned potential's search, with the other methods as single points on those structures, scaled to their own lattices. They're at 0 K, with one guest in a small periodic cell. In our tests on 14 cases in metals, twice the area moved the lowest segregation energy by 0.04 eV on average (6% of the mean size, and at most 0.20 eV), and the change in the work of separation by 0.05 eV on average (5% of the mean size, and at most 0.39 eV). Harder searches on other potentials found a form over 0.05 eV lower, in the bulk or at the boundary, in none of 40 random cases, and on the faces in 1 of 40. This sort missed its lab check, of segregation energies in metals. Differences between guests' enthalpies in one metal were off by 0.43 eV, or 139% of their measured size. The median of three of our higher-energy boundaries stood for a polycrystal. Ours is the lowest site's energy at 0 K, while a measurement is made hot, and averages over many sites."], "members": [{"member": "Σ3 (111)[1-10] symmetric tilt boundary", "r²SCAN": 0.01, "PBEsol": 0.0, "RPBE": 0.01}, {"member": "Σ11 (113)[1-10] symmetric tilt boundary", "r²SCAN": -1.19, "PBEsol": -1.23, "RPBE": -0.97}, {"member": "Σ7 (111) twist boundary", "r²SCAN": -0.59, "PBEsol": -0.61, "RPBE": -0.48}, {"member": "Σ3 (112)[1-10] symmetric tilt boundary", "r²SCAN": -1.09, "PBEsol": -1.11, "RPBE": -0.88}, {"member": "Σ27 (115)[1-10] symmetric tilt boundary", "r²SCAN": -1.01, "PBEsol": -1.04, "RPBE": -0.83}, {"member": "Σ5 (001) twist boundary", "r²SCAN": -1.58, "PBEsol": -1.63, "RPBE": -1.28}, {"member": "Σ13 (320)[001] symmetric tilt boundary", "r²SCAN": -1.58, "PBEsol": -1.64, "RPBE": -1.25}, {"member": "Σ9 (221)[1-10] symmetric tilt boundary", "r²SCAN": -1.36, "PBEsol": -1.43, "RPBE": -1.06}, {"member": "Σ19 (331)[1-10] symmetric tilt boundary", "r²SCAN": -1.63, "PBEsol": -1.68, "RPBE": -1.29}, {"member": "Σ5 (310)[001] symmetric tilt boundary", "r²SCAN": -1.65, "PBEsol": -1.72, "RPBE": -1.3}, {"member": "Σ17 (410)[001] symmetric tilt boundary", "r²SCAN": -1.56, "PBEsol": -1.64, "RPBE": -1.23}, {"member": "Σ5 (210)[001] symmetric tilt boundary", "r²SCAN": -1.61, "PBEsol": -1.69, "RPBE": -1.25}], "agreement": {"margin": 0.05, "all methods": {"on_each_member's_sign": {"agree": 11, "disagree": 0, "too_close_to_tell": 1}, "on_each_pair's_order": {"agree": 51, "disagree": 0, "too_close_to_tell": 15}}, "PBEsol against r²SCAN": {"on_each_member's_sign": {"agree": 11, "disagree": 0, "too_close_to_tell": 1}, "on_each_pair's_order": {"agree": 54, "disagree": 0, "too_close_to_tell": 12}, "mean_difference": -0.0483, "mean_absolute_difference_as_percent_of_the_mean_size": 3.9, "mean_absolute_difference_in_changes_between_members_as_percent_of_their_mean_size": 5.4}, "RPBE against r²SCAN": {"on_each_member's_sign": {"agree": 11, "disagree": 0, "too_close_to_tell": 1}, "on_each_pair's_order": {"agree": 52, "disagree": 0, "too_close_to_tell": 14}, "mean_difference": 0.253, "mean_absolute_difference_as_percent_of_the_mean_size": 20.4, "mean_absolute_difference_in_changes_between_members_as_percent_of_their_mean_size": 22.9}}}, {"quantity": "change in the ideal work of separation, in eV for each guest, when the boundary is parted into two free faces, with the guest in its lowest form on or just under either face", "methods_and_checks": ["r²SCAN relaxations, from a learned potential's search, with the other methods as single points on those structures, scaled to their own lattices. They're at 0 K, with one guest in a small periodic cell. In our tests on 14 cases in metals, twice the area moved the lowest segregation energy by 0.04 eV on average (6% of the mean size, and at most 0.20 eV), and the change in the work of separation by 0.05 eV on average (5% of the mean size, and at most 0.39 eV). Harder searches on other potentials found a form over 0.05 eV lower, in the bulk or at the boundary, in none of 40 random cases, and on the faces in 1 of 40. This sort passed its lab check, of the sign of a guest's effect on cohesion in metals. Most of those measurements are loose, and the size of the change is unchecked."], "members": [{"member": "Σ3 (111)[1-10] symmetric tilt boundary", "r²SCAN": -0.37, "PBEsol": -0.36, "RPBE": -0.23}, {"member": "Σ11 (113)[1-10] symmetric tilt boundary", "r²SCAN": 0.31, "PBEsol": 0.36, "RPBE": 0.43}, {"member": "Σ7 (111) twist boundary", "r²SCAN": 0.25, "PBEsol": 0.27, "RPBE": 0.28}, {"member": "Σ3 (112)[1-10] symmetric tilt boundary", "r²SCAN": 0.29, "PBEsol": 0.34, "RPBE": 0.38}, {"member": "Σ27 (115)[1-10] symmetric tilt boundary", "r²SCAN": -0.01, "PBEsol": -0.02, "RPBE": 0.04}, {"member": "Σ5 (001) twist boundary", "r²SCAN": 0.65, "PBEsol": 0.75, "RPBE": 0.63}, {"member": "Σ13 (320)[001] symmetric tilt boundary", "r²SCAN": 0.51, "PBEsol": 0.58, "RPBE": 0.53}, {"member": "Σ9 (221)[1-10] symmetric tilt boundary", "r²SCAN": 0.69, "PBEsol": 0.76, "RPBE": 0.72}, {"member": "Σ19 (331)[1-10] symmetric tilt boundary", "r²SCAN": 0.92, "PBEsol": 0.97, "RPBE": 0.88}, {"member": "Σ5 (310)[001] symmetric tilt boundary", "r²SCAN": 0.55, "PBEsol": 0.63, "RPBE": 0.57}, {"member": "Σ17 (410)[001] symmetric tilt boundary", "r²SCAN": 0.48, "PBEsol": 0.56, "RPBE": 0.51}, {"member": "Σ5 (210)[001] symmetric tilt boundary", "r²SCAN": 0.51, "PBEsol": 0.59, "RPBE": 0.53}], "agreement": {"margin": 0.05, "all methods": {"on_each_member's_sign": {"agree": 11, "disagree": 0, "too_close_to_tell": 1}, "on_each_pair's_order": {"agree": 58, "disagree": 0, "too_close_to_tell": 8}}, "PBEsol against r²SCAN": {"on_each_member's_sign": {"agree": 11, "disagree": 0, "too_close_to_tell": 1}, "on_each_pair's_order": {"agree": 58, "disagree": 0, "too_close_to_tell": 8}, "mean_difference": 0.0542, "mean_absolute_difference_as_percent_of_the_mean_size": 12.1, "mean_absolute_difference_in_changes_between_members_as_percent_of_their_mean_size": 9.9}, "RPBE against r²SCAN": {"on_each_member's_sign": {"agree": 11, "disagree": 0, "too_close_to_tell": 1}, "on_each_pair's_order": {"agree": 58, "disagree": 0, "too_close_to_tell": 8}, "mean_difference": 0.0408, "mean_absolute_difference_as_percent_of_the_mean_size": 11.0, "mean_absolute_difference_in_changes_between_members_as_percent_of_their_mean_size": 15.5}}}]}